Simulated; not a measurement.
{"formula": "Mg4P6ON12", "space_group": "I-43m", "property": "elastic stiffness", "method": {"name": "r²SCAN, from the stresses under strains of about 1% with the atoms relaxed, at 0 K", "program": "dft", "known_error": "In our tests of r²SCAN on semiconductors and insulators without moments, the bulk modulus was typically 6% from the measured one (167 crystals), and the shear modulus 4%, mostly too high (57)."}, "notes": ["The constants are the independent ones, in Voigt's notation.", "The first three moduli are a polycrystal's, as Hill's means of Reuss's and Voigt's bounds, and they give the sound speeds and the Debye temperature. The hydrostatic bulk modulus is a single crystal's, in the limit of zero pressure. The minimum conductivity is Cahill's estimate of what vibrations alone would carry in the same solid fully disordered, at high temperature, and isn't the crystal's.", "An elastically stable crystal can still have unstable vibrations.", "The remaining notes are on the crystal's structure and ground state.", "The gap in r²SCAN is typically 20 to 30% too narrow, by our tests."], "values": {"bulk_modulus_GPa": 155, "shear_modulus_GPa": 87.4, "young_modulus_GPa": 221, "poisson_ratio": 0.26, "elastically_stable": true, "elastic_constants_GPa": {"C11": 249, "C12": 108, "C44": 101}, "density_g_per_cm3": 2.93, "hydrostatic_bulk_modulus_GPa": 155, "bulk_modulus_bounds_GPa": [155, 155], "shear_modulus_bounds_GPa": [86.1, 88.7], "universal_anisotropy_index": 0.15, "bulk_over_shear_modulus": 1.77, "young_moduli_along_x_y_z_GPa": [184, 184, 184], "linear_compressibilities_along_x_y_z_per_TPa": [2.15, 2.15, 2.15], "longitudinal_sound_speed_km_per_s": 9.62, "transverse_sound_speed_km_per_s": 5.46, "mean_sound_speed_km_per_s": 6.07, "debye_temperature_K": 801, "minimum_lattice_thermal_conductivity_W_per_m_K": 2.2}, "structure": {"cell": {"a": 8.091}, "sites": [["Mg", "8c", 0.1487, 0.1487, 0.1487], ["P", "12d", 0.25, 0.5, 0], ["O", "2a", 0, 0, 0], ["N", "24g", 0.139, 0.139, 0.4056]], "relaxed_in": "r²SCAN", "starting_structure": "a guess, made by putting other elements into another crystal's structure, and relaxing or resizing it with learned potentials"}, "ground_state": {"method": "r²SCAN", "program": "dft", "energy_above_hull_meV_per_atom": 0, "magnetic_order": "none"}, "run_times": {"this_property": ["r²SCAN relaxation in a fixed cell for the elastic constants, 2 runs (23 atoms, 4×4×4 k-mesh, 5 steps): 16 to 17 s each on 16 vCPUs (AMD EPYC).", "r²SCAN relaxation in a fixed cell for the elastic constants (23 atoms, 4×4×4 k-mesh, 2 steps): 15 s on 4 vCPUs (AMD EPYC).", "Together these used 9.8 vCPU-minutes."]}}